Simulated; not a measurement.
{"material": "P4₂/mbc PdSe(001) on Fdd2 Sr₃As₄(110)", "family": "junctions of semiconductors and insulators", "design": {"substrate": "Sr3As4", "film": "PdSe", "fit": 1}, "method": "One abrupt interface between two stoichiometric slabs in vacuum, at 0 K, with the film strained to the substrate. Indices are on the axes of each space group's standard setting. Each crystal was relaxed beforehand in r²SCAN+rVV10 in VASP. The learned potential PET-MAD ranked its faces and endings, and with D3 chose the arrangement, and but for magnetic metals and some other magnets set the film's thinning and inner displacements and each slab's far face, which DFT holds as they are. r²SCAN+rVV10 in our DFT code (PAW, 480 eV, dipole correction) relaxed up to 6 Å on each side of the interface, and the same atoms of each slab alone, for up to three pairs of endings. The values are those of the pair with the highest work of separation less the cost of its two cuts, which is the potential's less what the bare slabs gain in DFT. Band edges are those of the unstrained bulk crystals in HSE06, plus any spin–orbit shift from r²SCAN in VASP, lined up by the atoms' potentials in each slab's middle, and followed to the interface along any field there.", "check_against_measurements": {"summary": "The valence offsets were compared with published measurements on 103 pairs, whatever face was measured, and the conduction offsets on 40, many of them derived from measured gaps. They were 0.91 and 0.93 eV off (root mean square). Half of the valence offsets were within 0.38 eV, but 19 missed by over 1 eV, and the worst by 3.9 eV. Sorted afterwards, those with a face that is said to be made neutral by a partly filled plane, or with a warning of a field, did no better than predicting no change, and those with a gap of over 6 eV were about 1.2 eV off. The work and the dipole are unchecked. About a fifth of the library was added after this comparison: most of its magnets, ordered alloys and semimetals, every crystal of over 24 atoms, and those with Pr, Nd or a noble gas.", "properties": {"valence offset": {"bar": "missed, with a mean error in a change of 0.92 eV, against a bar of 0.35 and 1.76 for predicting no change", "least_change_taken_as_resolved": "0.95 eV"}, "conduction offset": {"bar": "missed, with a mean error in a change of 0.70 eV, against a bar of 0.35 and 1.42 for predicting no change", "least_change_taken_as_resolved": "0.95 eV"}}}, "known_limit": "Our DFT code often warns that a k-mesh, which is shifted off Γ, lacks the crystal's symmetry. For 107 bulk crystals with that warning, the HSE06 gaps were within 0.1 eV of VASP's. Its effect on the slabs is untested.", "warnings": ["Only those faces of PdSe that have small cells were tried, so it may have one of lower energy.", "Nothing tests how far the two crystals would react in time, or whether this interface could be grown. Other faces, endings or oxygen contents can give very different values."], "caution": "Some of these results are doubtful; see the notes after them.", "substrate": {"formula": "Sr3As4", "space_group": "Fdd2", "lattice_lengths_A": [14.872, 17.891, 5.984], "face": "(110)", "cells_in_the_ending": 1, "outer_planes_before_relaxing": "As, Sr₂ at 0.9 Å, As₃ at 1.8 Å, Sr₂ at 2.8 Å (the cut goes through a plane of As₂, and leaves it partly filled, with As)", "on_the_relaxed_bare_face": "each element's outermost atom lies at a depth of 0.0 Å for As and 0.8 Å for Sr", "hse06_gap_eV": 1.13, "r2scan_rvv10_gap_without_spin_orbit_coupling_eV": 0.83, "spin_orbit_coupling_included": true, "bare_ionisation_energy_eV": 4.06, "bare_electron_affinity_eV": 2.93}, "film": {"formula": "PdSe", "space_group": "P4_2/mbc", "lattice_lengths_A": [11.649, 11.649, 7.026], "face": "(001)", "cells_in_the_ending": 1, "outer_planes_before_relaxing": "Pd₄, Pd₄Se₈ at 1.7 Å, Se₄ at 1.9 Å (the cut goes through a plane of Pd₈, and leaves it partly filled, with Pd₄)", "on_the_relaxed_bare_face": "each element's outermost atom lies at a depth of 0.0 Å for Pd and 0.5 Å for Se", "note": "The lattice lengths are the unstrained crystal's, and the bare levels the strained film's.", "hse06_gap_eV": 0.91, "r2scan_rvv10_gap_without_spin_orbit_coupling_eV": 0.36, "spin_orbit_coupling_included": true, "bare_ionisation_energy_eV": 5.89, "bare_electron_affinity_eV": 4.98}, "fit": "1 cell of PdSe(001) on 2 of Sr₃As₄(110), with [010] along [1-10], in 139.2 Å² and 280 atoms; the film is strained by +2.7% and −0.1% in the plane and −1.4% along its normal", "values": {"valence_offset_eV": -0.01, "conduction_offset_eV": -0.23, "work_of_separation_J_per_m2": 1.44, "shortest_distance_across_A": 2.38, "interface_dipole_eV": 1.82, "alignment": "between types I and II, as the two valence edges are nearly level"}, "standard_errors": {}, "definitions": {"valence_offset_eV": "The film's valence edge less the substrate's.", "conduction_offset_eV": "The film's conduction edge less the substrate's.", "work_of_separation_J_per_m2": "The energy to part the interface into two relaxed slabs, with the film still strained.", "shortest_distance_across_A": "The shortest distance between an atom of the substrate and one of the film.", "interface_dipole_eV": "How far joining raises the film's levels against the substrate's, from where a common vacuum level puts them."}, "search": ["the learned potential PET-MAD, with D3's dispersion, relaxed 32 placings, and has a work of separation of 1.49 J/m² for this one", "Sr₃As₄ ends, before relaxing and in one cell of its face, in As, Sr₂ at 0.9 Å, As₃ at 1.8 Å, Sr₂ at 2.8 Å (the cut goes through a plane of As₂, and leaves it partly filled, with As)", "PdSe ends, before relaxing and in one cell of its face, in Pd₄, Pd₄Se₈ at 1.7 Å, Se₄ at 1.9 Å (the cut goes through a plane of Pd₈, and leaves it partly filled, with Pd₄)"], "other_endings": [], "bonding": "shortest distance across 2.38 Å (Pd–As, the film's atom first); contacts within 1.17 times their covalent radii and 0.7 Å of both atoms' shortest: Pd–As 6.5 per nm² at 2.38–2.62 Å, Se–As 0.7 per nm² at 2.46 Å, Se–Sr 6.5 per nm² at 2.92–3.48 Å, Pd–Sr 2.9 per nm² at 3.02–3.23 Å", "structure": {"cell_A": [[0.0, 11.632, 0.0], [-11.967, 0.0, 0.0], [0.0, 0.0, 60.48]], "symbols": "As Sr Sr As As As Sr Sr As As As Sr Sr As As Sr Sr As As As Sr Sr As As As Sr Sr As As Sr Sr As As As Sr Sr As As As Sr Sr As As Sr Sr As As As Sr Sr As As As Sr Sr As As Sr Sr As As As Sr Sr As As As Sr Sr As As Sr Sr As As As Sr Sr As As As Sr Sr As As Sr Sr As As As Sr Sr As As As Sr Sr As As Sr Sr As As As Sr Sr As As As Sr Sr As Pd Pd Pd Pd Se Se Se Se Pd Pd Pd Pd Se Se Se Se Se Se Se Se Pd Pd Pd Pd Pd Pd Pd Pd Se Se Se Se Pd Pd Pd Pd Se Se Se Se Se Se Se Se Pd Pd Pd Pd Pd Pd Pd Pd Se Se Se Se Pd Pd Pd Pd Se Se Se Se Se Se Se Se Pd Pd Pd Pd Pd Pd Pd Pd Se Se Se Se Pd Pd Pd Pd Se Se Se Se Se Se Se Se Pd Pd Pd Pd Pd Pd Pd Pd Se Se Se Se Pd Pd Pd Pd Se Se Se Se Se Se Se Se Pd Pd Pd Pd Pd Pd Pd Pd Se Se Se Se Pd Pd Pd Pd Se Se Se Se Se Se Se Se Pd Pd Pd Pd Pd Pd Pd Pd Se Se Se Se Pd Pd Pd Pd Se Se Se Se Se Se Se Se Pd Pd Pd Pd", "substrate_atoms": 112, "positions_from_the_learned_potential_A": [[-11.87, 8.87, 6.94], [-4.64, 6.18, 7.8], [-0.08, 0.09, 7.92], [-6.02, 3.26, 8.5], [-1.54, 5.22, 8.63], [-4.28, 9.26, 8.73], [-2.99, 2.77, 9.81], [-1.42, 8.39, 9.64], [-4.43, 7.59, 10.65], [-1.68, 0.03, 10.49], [-5.95, 1.85, 10.64], [-0.16, 4.96, 11.54], [-4.64, 10.7, 11.61], [-0.11, 7.98, 12.45], [-3.1, 4.15, 12.59], [-1.65, 1.41, 13.44], [-3.14, 7.19, 13.49], [-2.98, 10.29, 14.37], [-4.6, 0.53, 14.41], [-1.48, 4.54, 14.42], [-5.98, 9.51, 15.38], [-4.48, 3.69, 15.38], [-1.48, 2.84, 16.33], [-4.6, 6.85, 16.34], [-2.98, 8.72, 16.39], [-3.14, 0.19, 17.26], [-1.65, 5.97, 17.31], [-3.1, 3.23, 18.17], [-0.11, 11.03, 18.31], [-4.64, 8.29, 19.16], [-0.15, 2.43, 19.21], [-5.97, 5.54, 20.09], [-1.61, 7.41, 20.13], [-4.47, 11.42, 20.14], [-2.98, 4.75, 21.1], [-1.49, 10.57, 21.1], [-4.47, 9.72, 22.05], [-1.61, 2.1, 22.06], [-5.97, 3.97, 22.11], [-0.15, 7.07, 22.98], [-4.64, 1.22, 23.03], [-0.11, 10.11, 23.88], [-3.13, 6.2, 24.1], [-1.68, 3.51, 24.95], [-3.11, 9.26, 24.83], [-3.05, 0.81, 25.83], [-4.74, 2.61, 26.1], [-1.48, 6.67, 25.86], [-6.07, 11.49, 26.61], [-4.51, 5.88, 26.91], [-1.27, 4.71, 27.87], [-4.6, 9.03, 27.78], [-2.79, 10.69, 27.59], [-3.81, 1.97, 29.01], [-1.47, 8.03, 28.85], [-3.06, 5.13, 29.58], [-5.89, 8.87, 6.94], [-10.63, 6.18, 7.8], [-6.06, 0.09, 7.92], [-0.03, 3.26, 8.5], [-7.53, 5.22, 8.63], [-10.27, 9.26, 8.73], [-8.97, 2.77, 9.81], [-7.41, 8.39, 9.64], [-10.41, 7.59, 10.65], [-7.66, 0.03, 10.49], [-11.93, 1.85, 10.64], [-6.14, 4.96, 11.54], [-10.63, 10.7, 11.61], [-6.09, 7.98, 12.45], [-9.08, 4.15, 12.59], [-7.63, 1.41, 13.44], [-9.13, 7.19, 13.49], [-8.96, 10.29, 14.37], [-10.58, 0.53, 14.41], [-7.47, 4.54, 14.42], [-11.96, 9.51, 15.38], [-10.46, 3.69, 15.38], [-7.47, 2.84, 16.33], [-10.58, 6.85, 16.34], [-8.96, 8.72, 16.39], [-9.13, 0.19, 17.26], [-7.63, 5.97, 17.31], [-9.08, 3.23, 18.17], [-6.09, 11.03, 18.31], [-10.62, 8.29, 19.16], [-6.13, 2.43, 19.21], [-11.95, 5.54, 20.09], [-7.59, 7.41, 20.13], [-10.46, 11.42, 20.14], [-8.97, 4.75, 21.1], [-7.47, 10.57, 21.1], [-10.46, 9.72, 22.05], [-7.59, 2.1, 22.06], [-11.95, 3.97, 22.11], [-6.13, 7.07, 22.98], [-10.62, 1.22, 23.03], [-6.09, 10.11, 23.88], [-9.04, 6.3, 23.91], [-7.67, 3.54, 24.89], [-9.09, 9.33, 24.9], [-8.98, 0.8, 25.81], [-10.65, 2.64, 25.88], [-7.46, 6.71, 25.78], [-0.01, 11.62, 26.69], [-10.47, 5.93, 26.59], [-7.5, 5.12, 27.63], [-10.62, 9.02, 27.59], [-9.12, 11.03, 27.88], [-9.68, 2.52, 28.9], [-7.12, 9.5, 29.9], [-9.06, 5.85, 29.44], [-8.54, 9.47, 53.53], [-5.89, 10.03, 53.54], [-10.44, 7.13, 53.19], [-3.95, 0.73, 53.2], [-4.96, 8.17, 52.37], [-9.43, 11.36, 52.37], [-3.34, 2.9, 52.44], [-11.05, 4.97, 52.42], [-8.56, 5.2, 52.17], [-2.54, 8.35, 52.1], [-5.83, 2.67, 52.19], [-11.85, 11.18, 52.09], [-0.09, 8.7, 52.34], [-6.08, 5.07, 52.51], [-2.33, 10.82, 52.31], [-8.31, 2.8, 52.52], [-8.36, 7.66, 52.05], [-6.02, 0.2, 52.06], [-11.94, 1.99, 52.2], [-2.46, 5.91, 52.2], [-6.54, 8.22, 50.49], [-7.85, 11.33, 50.49], [-0.65, 5.44, 50.58], [-1.78, 2.47, 50.59], [-4.45, 5.59, 50.71], [-9.95, 2.35, 50.71], [-10.36, 8.15, 50.59], [-4.03, 11.39, 50.58], [-5.91, 0.2, 49.01], [-8.49, 7.73, 49.01], [-2.56, 5.99, 49.1], [-11.84, 1.95, 49.1], [-5.85, 2.66, 48.9], [-11.86, 11.11, 48.93], [-8.54, 5.27, 48.9], [-2.53, 8.45, 48.92], [-2.36, 10.91, 48.89], [-8.32, 2.82, 48.93], [-0.06, 8.66, 48.9], [-6.07, 5.11, 48.93], [-9.42, 11.07, 48.67], [-4.97, 8.49, 48.67], [-11.01, 5.25, 48.71], [-3.38, 2.68, 48.71], [-8.79, 9.27, 47.15], [-5.61, 10.3, 47.15], [-2.8, 4.48, 47.15], [-11.59, 3.45, 47.15], [-11.47, 7.09, 47.15], [-2.92, 0.84, 47.15], [-5.49, 6.66, 47.15], [-8.91, 1.28, 47.15], [-5.03, 8.49, 45.57], [-9.36, 11.07, 45.57], [-3.38, 2.68, 45.57], [-11.02, 5.25, 45.57], [-8.53, 5.28, 45.4], [-2.55, 8.46, 45.4], [-5.86, 2.65, 45.4], [-11.84, 11.1, 45.4], [-0.08, 8.66, 45.4], [-6.07, 5.09, 45.4], [-2.34, 10.91, 45.4], [-8.33, 2.84, 45.4], [-8.51, 7.74, 45.23], [-5.88, 0.2, 45.23], [-11.87, 1.92, 45.23], [-2.53, 6.01, 45.23], [-6.65, 8.27, 43.68], [-7.74, 11.29, 43.68], [-0.67, 5.48, 43.68], [-1.76, 2.46, 43.68], [-4.42, 5.62, 43.68], [-9.97, 2.31, 43.68], [-10.41, 8.13, 43.68], [-3.99, 11.43, 43.68], [-5.88, 0.2, 42.13], [-8.51, 7.74, 42.13], [-2.53, 6.01, 42.13], [-11.87, 1.92, 42.13], [-5.86, 2.65, 41.97], [-11.84, 11.1, 41.97], [-8.53, 5.28, 41.97], [-2.55, 8.46, 41.97], [-2.34, 10.91, 41.97], [-8.33, 2.84, 41.96], [-0.08, 8.66, 41.96], [-6.07, 5.09, 41.97], [-9.36, 11.07, 41.8], [-5.03, 8.5, 41.8], [-11.02, 5.25, 41.8], [-3.38, 2.68, 41.8], [-8.79, 9.27, 40.22], [-5.61, 10.3, 40.22], [-2.8, 4.48, 40.22], [-11.59, 3.45, 40.22], [-11.47, 7.09, 40.22], [-2.92, 0.84, 40.22], [-5.49, 6.66, 40.22], [-8.91, 1.28, 40.22], [-5.03, 8.49, 38.64], [-9.36, 11.07, 38.64], [-3.38, 2.68, 38.64], [-11.02, 5.25, 38.64], [-8.53, 5.28, 38.47], [-2.55, 8.46, 38.47], [-5.86, 2.65, 38.47], [-11.84, 11.1, 38.47], [-0.08, 8.66, 38.47], [-6.07, 5.09, 38.47], [-2.34, 10.91, 38.47], [-8.33, 2.84, 38.47], [-8.51, 7.74, 38.3], [-5.88, 0.2, 38.3], [-11.87, 1.92, 38.3], [-2.53, 6.01, 38.3], [-6.65, 8.27, 36.75], [-7.74, 11.29, 36.75], [-0.67, 5.48, 36.75], [-1.76, 2.46, 36.75], [-4.42, 5.62, 36.75], [-9.97, 2.31, 36.75], [-10.41, 8.13, 36.75], [-3.99, 11.43, 36.75], [-5.88, 0.15, 35.18], [-8.51, 7.73, 35.24], [-2.52, 6.02, 35.25], [-11.87, 1.9, 35.22], [-5.85, 2.62, 35.06], [-11.85, 11.1, 35.09], [-8.52, 5.27, 34.99], [-2.56, 8.45, 35.04], [-2.34, 10.88, 35.07], [-8.32, 2.82, 35.02], [-0.08, 8.65, 35.04], [-6.05, 5.06, 35.01], [-9.38, 11.15, 34.9], [-5.05, 8.44, 34.85], [-11.02, 5.23, 34.88], [-3.37, 2.67, 34.92], [-8.86, 9.29, 33.41], [-5.5, 10.26, 33.26], [-2.79, 4.52, 33.39], [-11.49, 3.38, 33.31], [-11.41, 7.09, 33.3], [-2.83, 0.83, 33.35], [-5.39, 6.57, 33.24], [-8.79, 1.24, 33.24], [-4.85, 8.44, 31.71], [-9.27, 11.04, 31.68], [-3.17, 2.69, 31.88], [-10.76, 5.17, 31.89], [-8.28, 5.12, 31.77], [-2.41, 8.57, 31.74], [-5.61, 2.63, 31.59], [-11.71, 11.16, 31.52], [-11.87, 8.72, 31.49], [-5.85, 5.07, 31.37], [-2.19, 11.02, 31.51], [-8.02, 2.69, 31.44], [-8.41, 7.61, 31.72], [-5.69, 0.16, 31.24], [-11.61, 1.96, 31.23], [-2.07, 6.14, 31.6], [-11.46, 5.14, 29.49], [-1.43, 3.37, 30.25], [-10.03, 8.0, 29.75], [-3.91, 10.63, 29.7]], "relaxed_positions_A": [[-11.87, 8.87, 6.94], [-4.64, 6.18, 7.8], [-0.08, 0.09, 7.92], [-6.02, 3.26, 8.5], [-1.54, 5.22, 8.63], [-4.28, 9.26, 8.73], [-2.99, 2.77, 9.81], [-1.42, 8.39, 9.64], [-4.43, 7.59, 10.65], [-1.68, 0.03, 10.49], [-5.95, 1.85, 10.64], [-0.16, 4.96, 11.54], [-4.64, 10.7, 11.61], [-0.11, 7.98, 12.45], [-3.1, 4.15, 12.59], [-1.65, 1.41, 13.44], [-3.14, 7.19, 13.49], [-2.98, 10.29, 14.37], [-4.6, 0.53, 14.41], [-1.48, 4.54, 14.42], [-5.98, 9.51, 15.38], [-4.48, 3.69, 15.38], [-1.48, 2.84, 16.33], [-4.6, 6.85, 16.34], [-2.98, 8.72, 16.39], [-3.14, 0.19, 17.26], [-1.65, 5.97, 17.31], [-3.1, 3.23, 18.17], [-0.11, 11.03, 18.31], [-4.64, 8.29, 19.16], [-0.15, 2.43, 19.21], [-5.97, 5.54, 20.09], [-1.61, 7.41, 20.13], [-4.47, 11.42, 20.14], [-2.98, 4.75, 21.1], [-1.49, 10.57, 21.1], [-4.47, 9.72, 22.05], [-1.61, 2.1, 22.06], [-5.97, 3.97, 22.11], [-0.15, 7.07, 22.98], [-4.64, 1.22, 23.03], [-0.11, 10.11, 23.88], [-3.12, 6.22, 24.05], [-1.67, 3.54, 24.95], [-3.09, 9.26, 24.83], [-3.05, 0.83, 25.84], [-4.73, 2.63, 26.05], [-1.46, 6.67, 25.82], [-6.06, 11.51, 26.62], [-4.48, 5.87, 26.86], [-1.27, 4.57, 27.98], [-4.61, 9.05, 27.8], [-2.81, 10.67, 27.61], [-3.81, 1.99, 29.0], [-1.47, 7.99, 28.86], [-3.08, 5.12, 29.59], [-5.89, 8.87, 6.94], [-10.63, 6.18, 7.8], [-6.06, 0.09, 7.92], [-0.03, 3.26, 8.5], [-7.53, 5.22, 8.63], [-10.27, 9.26, 8.73], [-8.97, 2.77, 9.81], [-7.41, 8.39, 9.64], [-10.41, 7.59, 10.65], [-7.66, 0.03, 10.49], [-11.93, 1.85, 10.64], [-6.14, 4.96, 11.54], [-10.63, 10.7, 11.61], [-6.09, 7.98, 12.45], [-9.08, 4.15, 12.59], [-7.63, 1.41, 13.44], [-9.13, 7.19, 13.49], [-8.96, 10.29, 14.37], [-10.58, 0.53, 14.41], [-7.47, 4.54, 14.42], [-11.96, 9.51, 15.38], [-10.46, 3.69, 15.38], [-7.47, 2.84, 16.33], [-10.58, 6.85, 16.34], [-8.96, 8.72, 16.39], [-9.13, 0.19, 17.26], [-7.63, 5.97, 17.31], [-9.08, 3.23, 18.17], [-6.09, 11.03, 18.31], [-10.62, 8.29, 19.16], [-6.13, 2.43, 19.21], [-11.95, 5.54, 20.09], [-7.59, 7.41, 20.13], [-10.46, 11.42, 20.14], [-8.97, 4.75, 21.1], [-7.47, 10.57, 21.1], [-10.46, 9.72, 22.05], [-7.59, 2.1, 22.06], [-11.95, 3.97, 22.11], [-6.13, 7.07, 22.98], [-10.62, 1.22, 23.03], [-6.09, 10.11, 23.88], [-9.03, 6.31, 23.91], [-7.67, 3.55, 24.88], [-9.1, 9.32, 24.92], [-8.99, 0.79, 25.81], [-10.65, 2.66, 25.87], [-7.45, 6.72, 25.8], [-0.03, 11.62, 26.72], [-10.47, 5.95, 26.6], [-7.48, 5.11, 27.66], [-10.64, 9.01, 27.61], [-9.12, 11.03, 27.88], [-9.64, 2.51, 28.88], [-7.14, 9.49, 29.88], [-9.03, 5.83, 29.44], [-8.54, 9.45, 53.56], [-5.89, 10.01, 53.57], [-10.44, 7.11, 53.22], [-3.96, 0.71, 53.23], [-4.96, 8.15, 52.4], [-9.44, 11.34, 52.41], [-3.35, 2.88, 52.48], [-11.06, 4.95, 52.45], [-8.57, 5.18, 52.21], [-2.54, 8.33, 52.14], [-5.83, 2.65, 52.22], [-11.85, 11.16, 52.12], [-0.1, 8.68, 52.37], [-6.09, 5.05, 52.55], [-2.33, 10.8, 52.34], [-8.31, 2.78, 52.56], [-8.37, 7.64, 52.08], [-6.03, 0.18, 52.09], [-11.94, 1.97, 52.23], [-2.46, 5.89, 52.23], [-6.54, 8.2, 50.52], [-7.86, 11.31, 50.53], [-0.66, 5.42, 50.61], [-1.78, 2.45, 50.62], [-4.46, 5.57, 50.74], [-9.95, 2.33, 50.75], [-10.36, 8.13, 50.62], [-4.03, 11.37, 50.61], [-5.91, 0.18, 49.04], [-8.49, 7.71, 49.04], [-2.56, 5.97, 49.13], [-11.85, 1.93, 49.13], [-5.86, 2.64, 48.93], [-11.87, 11.09, 48.96], [-8.55, 5.25, 48.93], [-2.53, 8.43, 48.95], [-2.37, 10.89, 48.92], [-8.33, 2.8, 48.97], [-0.07, 8.64, 48.93], [-6.08, 5.09, 48.96], [-9.42, 11.05, 48.7], [-4.98, 8.47, 48.7], [-11.02, 5.23, 48.74], [-3.39, 2.66, 48.74], [-8.79, 9.25, 47.18], [-5.61, 10.28, 47.18], [-2.81, 4.46, 47.18], [-11.6, 3.43, 47.18], [-11.47, 7.07, 47.18], [-2.93, 0.82, 47.18], [-5.49, 6.64, 47.18], [-8.91, 1.26, 47.18], [-5.04, 8.47, 45.6], [-9.37, 11.05, 45.6], [-3.38, 2.66, 45.6], [-11.02, 5.23, 45.6], [-8.54, 5.26, 45.43], [-2.56, 8.44, 45.43], [-5.86, 2.63, 45.43], [-11.85, 11.08, 45.43], [-0.09, 8.64, 45.43], [-6.07, 5.07, 45.43], [-2.35, 10.89, 45.43], [-8.33, 2.82, 45.43], [-8.52, 7.72, 45.26], [-5.89, 0.18, 45.26], [-11.87, 1.9, 45.26], [-2.53, 5.99, 45.26], [-6.66, 8.25, 43.71], [-7.75, 11.27, 43.71], [-0.67, 5.46, 43.71], [-1.77, 2.44, 43.71], [-4.43, 5.6, 43.71], [-9.98, 2.29, 43.71], [-10.41, 8.11, 43.71], [-3.99, 11.41, 43.71], [-5.89, 0.18, 42.17], [-8.52, 7.72, 42.17], [-2.53, 5.99, 42.17], [-11.87, 1.9, 42.17], [-5.87, 2.63, 42.0], [-11.85, 11.08, 42.0], [-8.54, 5.26, 42.0], [-2.56, 8.44, 42.0], [-2.35, 10.89, 42.0], [-8.33, 2.82, 42.0], [-0.09, 8.64, 42.0], [-6.07, 5.07, 42.0], [-9.37, 11.05, 41.83], [-5.04, 8.47, 41.83], [-11.02, 5.23, 41.83], [-3.38, 2.66, 41.83], [-8.79, 9.25, 40.25], [-5.61, 10.28, 40.25], [-2.81, 4.46, 40.25], [-11.6, 3.43, 40.25], [-11.47, 7.07, 40.25], [-2.93, 0.82, 40.25], [-5.49, 6.64, 40.25], [-8.91, 1.26, 40.25], [-5.04, 8.47, 38.67], [-9.37, 11.05, 38.67], [-3.38, 2.66, 38.67], [-11.02, 5.23, 38.67], [-8.54, 5.26, 38.5], [-2.56, 8.44, 38.5], [-5.86, 2.63, 38.5], [-11.85, 11.08, 38.5], [-0.09, 8.64, 38.5], [-6.07, 5.07, 38.5], [-2.35, 10.89, 38.5], [-8.33, 2.82, 38.5], [-8.52, 7.72, 38.33], [-5.89, 0.18, 38.33], [-11.87, 1.9, 38.33], [-2.53, 5.99, 38.33], [-6.66, 8.25, 36.79], [-7.75, 11.27, 36.79], [-0.67, 5.46, 36.79], [-1.77, 2.44, 36.79], [-4.43, 5.6, 36.79], [-9.98, 2.29, 36.79], [-10.41, 8.11, 36.79], [-3.99, 11.41, 36.79], [-5.88, 0.15, 35.21], [-8.52, 7.7, 35.27], [-2.53, 6.03, 35.28], [-11.88, 1.88, 35.24], [-5.86, 2.61, 35.07], [-11.85, 11.08, 35.1], [-8.53, 5.24, 35.03], [-2.55, 8.45, 35.06], [-2.34, 10.87, 35.09], [-8.33, 2.79, 35.04], [-0.09, 8.63, 35.05], [-6.06, 5.05, 35.04], [-9.38, 11.12, 34.91], [-5.04, 8.44, 34.87], [-11.03, 5.23, 34.89], [-3.39, 2.67, 34.94], [-8.89, 9.25, 33.42], [-5.48, 10.25, 33.27], [-2.79, 4.53, 33.4], [-11.5, 3.37, 33.31], [-11.42, 7.09, 33.29], [-2.87, 0.82, 33.36], [-5.36, 6.55, 33.27], [-8.81, 1.22, 33.26], [-4.87, 8.42, 31.74], [-9.3, 11.01, 31.71], [-3.19, 2.68, 31.9], [-10.74, 5.15, 31.9], [-8.26, 5.11, 31.85], [-2.43, 8.59, 31.74], [-5.62, 2.6, 31.61], [-11.74, 11.18, 31.56], [-11.88, 8.74, 31.5], [-5.83, 5.04, 31.42], [-2.21, 11.03, 31.51], [-8.03, 2.68, 31.47], [-8.36, 7.6, 31.72], [-5.71, 0.12, 31.23], [-11.57, 1.97, 31.21], [-2.09, 6.15, 31.59], [-11.42, 5.08, 29.5], [-1.43, 3.35, 30.28], [-10.02, 7.96, 29.78], [-3.91, 10.63, 29.75]], "largest_force_eV_per_A": 0.03}, "notes_on_the_results": {"warnings": ["Sr₃As₄'s bare levels, and so the dipole, are those of its partly filled plane, and may be far from a real surface's. So may the line-up, where the crystals hardly bond.", "Alone, the slab of PdSe has states deep in its gap, as a face that isn't fully reconstructed does. Its bare levels, the dipole and the work may therefore be far from a real surface's, and so may the line-up where the crystals hardly bond.", "The joined cell has next to no gap in r²SCAN, so the offsets depend on how the states there are filled.", "The joined cell has rearranged, moving an atom of Sr in Sr₃As₄ by 1.9 Å and an atom of Pd in PdSe by 1.3 Å, and another search could end elsewhere.", "The crystals have begun to react or mix, and the values include that. These atoms have lost at least half of their shortest bonds to their own crystal, and are bonded to the other: 1 Sr of Sr₃As₄ (from As to Se) and 1 Pd of PdSe (from Se to As).", "Alone, the slab of PdSe has rearranged, moving an atom of Pd by 2.1 Å. Its bare levels are that slab's, and the work is measured against it."]}, "run_times": ["structure search with the learned potential PET-MAD and D3 (280 atoms): 983 s on 16 vCPUs (AMD EPYC).", "r²SCAN+rVV10 potentials and edges of a bulk crystal in our DFT code, 2 runs (14 to 48 atoms): 15 to 22 s each on 16 vCPUs (AMD EPYC).", "HSE06 band edges of a bulk crystal in our DFT code (14 atoms): 25 s on 16 vCPUs (AMD EPYC).", "HSE06 band edges of a bulk crystal in our DFT code (48 atoms): 32 s on 60 vCPUs (AMD EPYC).", "r²SCAN+rVV10 relaxation of a slab in our DFT code (280 atoms): 1,042 s on 60 vCPUs (AMD EPYC).", "r²SCAN+rVV10 single point of a slab in our DFT code (280 atoms): 466 s on 60 vCPUs (Intel Xeon).", "r²SCAN+rVV10 relaxation of a slab in our DFT code, 2 runs (112 to 168 atoms): 226 to 627 s each on 16 vCPUs (AMD EPYC).", "r²SCAN+rVV10 single point of a slab in our DFT code, 2 runs (112 to 168 atoms): 136 to 275 s each on 16 vCPUs (AMD EPYC).", "r²SCAN+rVV10 relaxation of a slab in our DFT code, with no result as it stopped with an error, 2 runs: 1,257 to 1,315 s each on 16 vCPUs (Intel Xeon).", "r²SCAN+rVV10 single point of a slab in our DFT code, with no result as it stopped with an error, 2 runs: 806 to 840 s each on 16 vCPUs (AMD EPYC)."]}